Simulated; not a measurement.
{"material": "amorphous Al₅₉Si₄₁ oxide", "family": "silicate, aluminate and oxynitride glasses", "design": {"Al": 59, "Mg": 0, "Sr": 0, "La": 0, "Y": 0, "Sc": 0, "Ta": 0, "Ti": 0, "nitrogen": 0}, "nominal_atomic_percent": {"Al": 21.81, "Si": 15.16, "O": 63.03}, "method": "One small cell of this glass, which a learned potential quenched from the melt. r²SCAN in the DFT code relaxed the atoms without spin, in a cell whose volume the potential had set, and HSE06 was run on the result. A gap lies between a cell's highest filled and lowest empty levels at Γ, so tail and defect states count. The formation energy is from the elements' crystals and O₂ and N₂ molecules, with no correction. The quench is many orders of magnitude faster than any real melt's, and the glass has no hydrogen or pores, so a deposited film may be denser or lighter. This composition may crystallise or unmix when it is really melted.", "check_against_measurements": "None of these values has been checked against measurements.", "atoms_in_the_cell": {"Al": 18, "O": 53, "Si": 13}, "shows_crystalline_order": false, "formation_energy_ev_per_atom": -3.03, "r2scan_gap_ev": 4.569, "hse06_gap_ev": 5.698, "relaxation": {"converged": true, "steps": 10, "energy_change_ev": -0.111, "largest_force_left_ev_per_angstrom": 0.024}, "structure_from_the_learned_potential": {"cubic_cell_side_angstrom": 10.31, "positions_angstrom": {"Al": [[3.415, 10.071, 9.067], [5.222, 0.975, 1.188], [5.658, 7.624, 9.455], [6.087, 3.404, 5.28], [8.161, 6.603, 1.338], [7.673, 1.178, 6.043], [3.005, 7.266, 7.302], [5.697, 6.653, 2.273], [2.135, 0.116, 1.053], [10.157, 3.135, 4.767], [5.981, 0.365, 8.564], [0.298, 0.636, 8.855], [7.758, 8.653, 6.69], [7.839, 6.257, 4.617], [9.736, 8.731, 0.493], [1.59, 4.287, 6.633], [0.661, 8.626, 7.711], [8.387, 4.185, 6.865]], "O": [[9.162, 1.477, 9.259], [9.245, 7.855, 7.46], [1.255, 8.849, 1.344], [9.331, 1.616, 5.298], [2.488, 5.537, 7.731], [2.498, 8.74, 8.216], [1.475, 2.592, 4.591], [4.935, 5.278, 1.617], [6.888, 7.588, 5.482], [8.77, 9.636, 5.533], [10.108, 3.902, 6.406], [8.471, 2.338, 1.347], [9.5, 6.558, 5.01], [8.461, 5.33, 8.158], [6.431, 7.302, 0.732], [7.346, 4.78, 5.467], [7.117, 10.271, 7.288], [4.921, 7.451, 3.592], [9.563, 7.636, 1.988], [4.307, 7.368, 6.203], [1.576, 5.33, 5.212], [1.337, 7.565, 6.436], [1.108, 0.043, 4.624], [5.29, 3.838, 3.78], [4.27, 6.58, 9.043], [9.299, 3.766, 3.426], [8.725, 10.063, 0.912], [8.517, 4.939, 1.123], [0.067, 9.228, 9.265], [4.377, 1.201, 8.207], [0.508, 3.708, 1.288], [6.62, 0.963, 10.168], [1.239, 7.67, 3.864], [7.455, 2.716, 6.831], [5.641, 0.239, 2.691], [5.3, 9.553, 5.15], [3.654, 1.063, 4.352], [8.901, 7.237, 10.038], [7.338, 6.465, 2.96], [2.43, 4.841, 10.235], [1.437, 6.164, 1.788], [2.358, 2.876, 7.351], [0.411, 0.082, 7.113], [5.075, 9.222, 8.971], [2.888, 3.993, 2.428], [4.34, 3.831, 8.818], [4.889, 2.623, 1.434], [1.854, 0.697, 9.663], [6.98, 7.578, 8.238], [4.784, 3.188, 6.378], [3.84, 0.011, 0.569], [6.356, 1.547, 4.866], [1.876, 1.099, 2.392]], "Si": [[9.255, 3.705, 1.802], [3.946, 2.747, 7.635], [5.27, 7.933, 5.069], [0.865, 7.549, 2.321], [3.456, 5.152, 9.061], [10.141, 0.207, 5.568], [1.832, 4.633, 1.407], [2.073, 1.244, 3.966], [5.196, 0.546, 4.192], [8.443, 6.87, 8.527], [4.55, 3.893, 2.355], [8.282, 1.152, 0.281], [0.778, 6.714, 5.111]]}}, "structure_relaxed_by_dft": {"cubic_cell_side_angstrom": 10.31, "positions_angstrom": {"Al": [[3.445, 10.072, 9.062], [5.231, 1.009, 1.165], [5.654, 7.606, 9.435], [5.967, 3.493, 5.169], [8.139, 6.591, 1.35], [7.652, 1.299, 6.122], [3.027, 7.254, 7.308], [5.669, 6.65, 2.268], [2.181, 0.098, 1.07], [10.116, 3.1, 4.753], [6.034, 0.363, 8.522], [0.325, 0.621, 8.873], [7.842, 8.619, 6.613], [7.829, 6.183, 4.616], [9.715, 8.726, 0.505], [1.614, 4.242, 6.55], [0.671, 8.62, 7.73], [8.401, 4.15, 6.927]], "O": [[9.215, 1.475, 9.302], [9.256, 7.853, 7.509], [1.242, 8.846, 1.379], [9.298, 1.548, 5.325], [2.493, 5.51, 7.692], [2.51, 8.734, 8.226], [1.461, 2.63, 4.586], [4.858, 5.33, 1.542], [6.886, 7.553, 5.464], [8.945, 9.431, 5.453], [10.109, 3.873, 6.378], [8.42, 2.334, 1.358], [9.481, 6.476, 5.045], [8.52, 5.336, 8.171], [6.412, 7.311, 0.735], [7.344, 4.68, 5.48], [7.185, 10.241, 7.226], [4.911, 7.483, 3.579], [9.523, 7.653, 2.01], [4.306, 7.422, 6.189], [1.602, 5.34, 5.181], [1.32, 7.543, 6.463], [1.169, 0.087, 4.655], [5.213, 3.894, 3.688], [4.235, 6.595, 9.015], [9.261, 3.742, 3.417], [8.705, 10.056, 0.921], [8.503, 4.935, 1.11], [0.099, 9.216, 9.297], [4.422, 1.217, 8.193], [0.47, 3.671, 1.274], [6.635, 0.956, 10.14], [1.188, 7.695, 3.897], [7.546, 2.667, 7.128], [5.649, 0.348, 2.704], [5.358, 9.594, 5.132], [3.696, 1.15, 4.412], [8.884, 7.24, 10.058], [7.301, 6.39, 2.962], [2.349, 4.927, 10.218], [1.343, 6.137, 1.859], [2.386, 2.846, 7.306], [0.403, 0.063, 7.134], [5.108, 9.225, 8.928], [2.844, 3.977, 2.367], [4.284, 3.834, 8.861], [4.853, 2.654, 1.34], [1.892, 0.689, 9.673], [6.974, 7.528, 8.235], [4.817, 3.273, 6.414], [3.884, 10.282, 0.56], [6.356, 1.65, 4.92], [1.972, 1.096, 2.414]], "Si": [[9.22, 3.696, 1.791], [3.97, 2.773, 7.647], [5.278, 7.969, 5.052], [0.818, 7.557, 2.352], [3.412, 5.17, 9.061], [10.164, 0.155, 5.562], [1.761, 4.638, 1.389], [2.122, 1.285, 3.991], [5.226, 0.613, 4.212], [8.44, 6.863, 8.546], [4.488, 3.927, 2.249], [8.288, 1.152, 0.281], [0.764, 6.703, 5.127]]}}, "run_times": ["a learned potential's quench at 7 K/ps in LAMMPS, 4 melts to a run, 4 runs (403 atoms): 2,763 to 4,296 s each on 4 vCPUs (AMD EPYC, Intel Xeon).", "a learned potential's quench of 6 small cells in LAMMPS (81 atoms): 242 s on 4 vCPUs (AMD EPYC).", "r²SCAN relaxation, 6 runs (81 to 84 atoms): 15 to 86 s each on 16 vCPUs (AMD EPYC, Intel Xeon).", "r²SCAN single point, 6 runs (81 to 84 atoms): 5 to 9 s each on 16 vCPUs (AMD EPYC, Intel Xeon).", "HSE06 single point, 6 runs (81 to 84 atoms): 14 to 52 s each on 16 vCPUs (AMD EPYC, Intel Xeon)."]}